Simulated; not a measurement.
{"material": "Fm-3m MgSe(100) on P4₂/mnm SnO₂(100)", "family": "junctions of semiconductors and insulators", "design": {"substrate": "SnO2", "film": "MgSe", "fit": 1}, "method": "One abrupt interface between two stoichiometric slabs in vacuum, at 0 K, with the film strained to the substrate. Indices are on the axes of each space group's standard setting. Each crystal was relaxed beforehand in r²SCAN+rVV10 in VASP. The learned potential PET-MAD ranked its faces and endings, and with D3 chose the arrangement, and but for magnetic metals and some other magnets set the film's thinning and inner displacements and each slab's far face, which DFT holds as they are. r²SCAN+rVV10 in our DFT code (PAW, 480 eV, dipole correction) relaxed up to 6 Å on each side of the interface, and the same atoms of each slab alone, for up to three pairs of endings. The values are those of the pair with the highest work of separation less the cost of its two cuts, which is the potential's less what the bare slabs gain in DFT. Band edges are those of the unstrained bulk crystals in HSE06, plus any spin–orbit shift from r²SCAN in VASP, lined up by the atoms' potentials in each slab's middle, and followed to the interface along any field there.", "check_against_measurements": {"summary": "The valence offsets were compared with published measurements on 103 pairs, whatever face was measured, and the conduction offsets on 40, many of them derived from measured gaps. They were 0.91 and 0.93 eV off (root mean square). Half of the valence offsets were within 0.38 eV, but 19 missed by over 1 eV, and the worst by 3.9 eV. Sorted afterwards, those with a face that is said to be made neutral by a partly filled plane, or with a warning of a field, did no better than predicting no change, and those with a gap of over 6 eV were about 1.2 eV off. The work and the dipole are unchecked. About a fifth of the library was added after this comparison: most of its magnets, ordered alloys and semimetals, every crystal of over 24 atoms, and those with Pr, Nd or a noble gas.", "properties": {"valence offset": {"bar": "missed, with a mean error in a change of 0.92 eV, against a bar of 0.35 and 1.76 for predicting no change", "least_change_taken_as_resolved": "0.95 eV"}, "conduction offset": {"bar": "missed, with a mean error in a change of 0.70 eV, against a bar of 0.35 and 1.42 for predicting no change", "least_change_taken_as_resolved": "0.95 eV"}}}, "known_limit": "Our DFT code often warns that a k-mesh, which is shifted off Γ, lacks the crystal's symmetry. For 107 bulk crystals with that warning, the HSE06 gaps were within 0.1 eV of VASP's. Its effect on the slabs is untested.", "warnings": ["Nothing tests how far the two crystals would react in time, or whether this interface could be grown. Other faces, endings or oxygen contents can give very different values."], "caution": "Some of these results are doubtful; see the notes after them.", "substrate": {"formula": "SnO2", "space_group": "P4_2/mnm", "lattice_lengths_A": [4.752, 4.752, 3.205], "face": "(100)", "cells_in_the_ending": 1, "outer_planes_before_relaxing": "O, Sn at 0.9 Å, O at 1.8 Å, O at 2.4 Å", "on_the_relaxed_bare_face": "each element's outermost atom lies at a depth of 0.0 Å for O and 1.0 Å for Sn", "hse06_gap_eV": 2.85, "r2scan_rvv10_gap_without_spin_orbit_coupling_eV": 1.75, "spin_orbit_coupling_included": true, "bare_ionisation_energy_eV": 9.28, "bare_electron_affinity_eV": 6.43}, "film": {"formula": "MgSe", "space_group": "Fm-3m", "lattice_lengths_A": [5.451, 5.451, 5.451], "face": "(100)", "cells_in_the_ending": 1, "outer_planes_before_relaxing": "MgSe, MgSe at 2.7 Å", "on_the_relaxed_bare_face": "each element's outermost atom lies at a depth of 0.0 Å for Se and 0.2 Å for Mg", "note": "The lattice lengths are the unstrained crystal's, and the bare levels the strained film's.", "hse06_gap_eV": 2.54, "r2scan_rvv10_gap_without_spin_orbit_coupling_eV": 2.47, "spin_orbit_coupling_included": true, "bare_ionisation_energy_eV": 5.5, "bare_electron_affinity_eV": 2.96}, "fit": "6 cells of MgSe(100) on 6 of SnO₂(100), with [011] along [01-2], in 91.4 Å² and 228 atoms; the film is strained by +4.4% and −1.8% in the plane and −0.5% along its normal", "values": {"valence_offset_eV": 2.91, "conduction_offset_eV": 2.59, "work_of_separation_J_per_m2": 0.6, "shortest_distance_across_A": 2.0, "interface_dipole_eV": -0.87, "alignment": "a broken gap (type III), with the lower conduction edge in SnO₂ and the higher valence edge in MgSe"}, "standard_errors": {"valence_offset_eV": 0.2, "conduction_offset_eV": 0.2, "interface_dipole_eV": 0.2}, "definitions": {"valence_offset_eV": "The film's valence edge less the substrate's.", "conduction_offset_eV": "The film's conduction edge less the substrate's.", "work_of_separation_J_per_m2": "The energy to part the interface into two relaxed slabs, with the film still strained.", "shortest_distance_across_A": "The shortest distance between an atom of the substrate and one of the film.", "interface_dipole_eV": "How far joining raises the film's levels against the substrate's, from where a common vacuum level puts them.", "standard_errors": "Rough allowances for tied endings, a field in a slab, charge in r²SCAN's bands or a semimetal's gap on the k-mesh. They aren't statistical, and leave out the method's own error."}, "search": ["the learned potential PET-MAD, with D3's dispersion, relaxed 32 placings, and has a work of separation of 0.66 J/m² for this one", "SnO₂ ends, before relaxing and in one cell of its face, in O, Sn at 0.9 Å, O at 1.8 Å, O at 2.4 Å", "MgSe ends, before relaxing and in one cell of its face, in MgSe, MgSe at 2.7 Å"], "other_endings": [], "bonding": "shortest distance across 2.00 Å (Mg–O, the film's atom first); contacts within 1.17 times their covalent radii and 0.7 Å of both atoms' shortest: Mg–O 5.5 per nm² at 2.00–2.09 Å, Se–Sn 1.1 per nm² at 2.67 Å", "structure": {"cell_A": [[6.41, 4.752, 0.0], [-6.41, 9.504, 0.0], [0.0, 0.0, 50.4]], "symbols": "O Sn O O Sn O O Sn O O Sn O O Sn O O Sn O O Sn O O Sn O O Sn O O Sn O O Sn O O Sn O O Sn O O Sn O O Sn O O Sn O O Sn O O Sn O O Sn O O Sn O O Sn O O Sn O O Sn O O Sn O O Sn O O Sn O O Sn O O Sn O O Sn O O Sn O O Sn O O Sn O O Sn O O Sn O O Sn O O Sn O O Sn O O Sn O O Sn O O Sn O O Sn O O Sn O O Sn O O Sn O O Sn O O Sn O O Sn O O Sn O Mg Se Mg Se Mg Se Mg Se Mg Se Mg Se Mg Se Mg Se Mg Se Mg Se Mg Se Mg Se Mg Se Mg Se Mg Se Mg Se Mg Se Mg Se Mg Se Mg Se Mg Se Mg Se Mg Se Mg Se Mg Se Mg Se Mg Se Mg Se Mg Se Mg Se Mg Se Mg Se Mg Se Mg Se Mg Se Mg Se Mg Se Mg Se Mg Se Mg Se Mg Se Mg Se", "substrate_atoms": 144, "positions_from_the_learned_potential_A": [[-3.21, 6.48, 6.51], [-1.6, 7.07, 7.54], [-3.2, 8.18, 8.4], [-1.6, 5.72, 9.06], [-3.21, 4.76, 9.94], [-1.6, 8.57, 10.85], [-3.2, 6.2, 11.4], [-1.6, 7.13, 12.31], [-3.2, 8.05, 13.24], [-1.6, 5.68, 13.77], [-3.2, 4.75, 14.69], [-1.6, 8.58, 15.61], [-3.2, 6.2, 16.14], [-1.6, 7.13, 17.07], [-3.2, 8.05, 17.99], [-1.6, 5.68, 18.52], [-3.2, 4.75, 19.44], [-1.61, 8.59, 20.4], [-3.22, 6.15, 20.99], [-1.6, 7.1, 21.83], [-3.19, 8.06, 22.8], [-1.57, 5.77, 23.42], [3.16, 9.47, 24.09], [-1.58, 9.35, 25.45], [-3.21, 11.23, 6.51], [-1.6, 11.83, 7.54], [3.2, 3.43, 8.4], [-1.6, 10.48, 9.06], [-3.21, 9.51, 9.94], [4.81, 3.82, 10.85], [-3.2, 10.95, 11.4], [-1.6, 11.88, 12.31], [3.2, 3.3, 13.24], [-1.6, 10.43, 13.77], [-3.2, 9.5, 14.69], [4.81, 3.83, 15.61], [-3.2, 10.96, 16.14], [-1.6, 11.88, 17.07], [3.2, 3.3, 17.99], [-1.6, 10.43, 18.52], [-3.2, 9.5, 19.44], [4.82, 3.83, 20.35], [-3.26, 10.94, 20.92], [-1.62, 11.85, 21.73], [3.25, 3.33, 22.66], [-1.65, 10.47, 23.24], [-3.23, 9.47, 24.26], [4.86, 4.2, 25.18], [-0.0, 1.73, 6.51], [1.6, 2.32, 7.54], [0.0, 3.43, 8.4], [-4.81, 10.48, 9.06], [-0.0, 0.01, 9.94], [1.6, 3.82, 10.85], [0.0, 1.45, 11.4], [1.6, 2.38, 12.31], [0.0, 3.3, 13.24], [-4.81, 10.43, 13.77], [0.0, 0.0, 14.69], [1.6, 3.83, 15.61], [-0.0, 1.45, 16.14], [1.6, 2.38, 17.07], [0.0, 3.3, 17.99], [-4.81, 10.43, 18.52], [0.0, 0.0, 19.44], [1.59, 3.86, 20.41], [0.03, 1.46, 20.97], [1.59, 2.44, 21.87], [0.0, 3.36, 22.9], [-4.79, 10.55, 23.45], [0.02, 14.2, 24.11], [1.95, 3.86, 25.22], [-0.0, 6.48, 6.51], [1.6, 7.07, 7.54], [0.0, 8.18, 8.4], [1.6, 5.72, 9.06], [-0.0, 4.76, 9.94], [1.6, 8.57, 10.85], [0.0, 6.2, 11.4], [1.6, 7.13, 12.31], [0.0, 8.05, 13.24], [1.6, 5.68, 13.77], [-0.0, 4.75, 14.69], [1.6, 8.58, 15.61], [0.0, 6.2, 16.14], [1.6, 7.13, 17.07], [0.0, 8.05, 17.99], [1.6, 5.68, 18.52], [-0.0, 4.75, 19.44], [1.6, 8.58, 20.39], [-0.0, 6.18, 20.94], [1.59, 7.09, 21.82], [-0.03, 8.08, 22.71], [1.6, 5.8, 23.46], [0.03, 4.7, 24.53], [1.51, 8.54, 24.97], [-0.0, 11.23, 6.51], [1.6, 11.83, 7.54], [0.0, 12.93, 8.4], [1.6, 10.48, 9.06], [-0.0, 9.51, 9.94], [-4.81, 8.57, 10.85], [0.0, 10.95, 11.4], [-4.81, 7.13, 12.31], [0.0, 12.8, 13.24], [1.6, 10.43, 13.77], [-0.0, 9.5, 14.69], [-4.81, 8.58, 15.61], [0.0, 10.96, 16.14], [-4.81, 7.13, 17.07], [0.0, 12.8, 17.99], [1.6, 10.43, 18.52], [-0.0, 9.5, 19.44], [-4.81, 8.59, 20.39], [0.03, 10.91, 20.94], [-4.8, 7.16, 21.81], [-0.02, 12.81, 22.68], [1.58, 10.62, 23.45], [-0.04, 9.52, 24.11], [-4.85, 8.58, 25.15], [3.2, 6.48, 6.51], [4.81, 7.07, 7.54], [3.2, 8.18, 8.4], [4.81, 5.72, 9.06], [3.2, 4.76, 9.94], [-1.6, 3.82, 10.85], [3.2, 6.2, 11.4], [4.81, 7.13, 12.31], [3.2, 8.05, 13.24], [4.81, 5.68, 13.77], [3.2, 4.75, 14.69], [-1.6, 3.83, 15.61], [3.2, 6.2, 16.14], [4.81, 7.13, 17.07], [3.2, 8.05, 17.99], [4.81, 5.68, 18.52], [3.2, 4.75, 19.44], [-1.59, 3.86, 20.39], [3.22, 6.17, 20.96], [-1.57, 2.43, 21.8], [3.2, 8.08, 22.67], [4.86, 5.84, 23.3], [3.28, 4.77, 24.07], [-1.92, 4.19, 25.43], [-0.6, 1.48, 43.69], [-0.07, 4.25, 43.89], [-0.06, 4.26, 41.17], [-0.6, 1.47, 41.07], [-0.6, 1.48, 38.4], [-0.07, 4.25, 38.4], [-0.07, 4.25, 35.69], [-0.6, 1.48, 35.69], [-0.6, 1.48, 32.98], [-0.07, 4.25, 32.98], [-0.01, 4.37, 30.39], [-0.57, 1.59, 30.34], [-2.33, 4.74, 27.39], [0.25, 5.35, 27.11], [-4.88, 7.82, 43.69], [-4.35, 10.58, 43.89], [-4.34, 10.59, 41.17], [-4.88, 7.81, 41.07], [-4.87, 7.82, 38.4], [-4.34, 10.59, 38.4], [-4.34, 10.59, 35.69], [-4.87, 7.82, 35.69], [-4.87, 7.82, 32.98], [-4.34, 10.59, 32.98], [-4.36, 10.59, 30.18], [-4.92, 7.84, 30.36], [5.78, 5.67, 27.86], [-4.49, 10.73, 27.47], [-2.74, 4.65, 43.69], [-2.21, 7.42, 43.89], [-2.2, 7.43, 41.17], [-2.74, 4.64, 41.07], [-2.74, 4.65, 38.4], [-2.2, 7.42, 38.4], [-2.2, 7.42, 35.69], [-2.74, 4.65, 35.69], [-2.74, 4.65, 32.98], [-2.2, 7.42, 32.98], [-2.25, 7.37, 30.19], [-2.66, 4.63, 30.22], [-4.98, 7.94, 27.11], [-2.53, 7.39, 27.59], [2.6, 3.86, 43.69], [3.13, 6.62, 43.89], [3.14, 6.63, 41.17], [2.6, 3.85, 41.07], [2.6, 3.86, 38.4], [3.14, 6.63, 38.4], [3.14, 6.63, 35.69], [2.6, 3.86, 35.69], [2.6, 3.86, 32.98], [3.14, 6.63, 32.98], [3.12, 6.63, 30.14], [2.56, 3.89, 30.22], [1.31, 7.67, 26.74], [3.55, 6.74, 27.47], [-1.67, 10.2, 43.69], [-1.14, 12.96, 43.89], [-1.13, 12.97, 41.17], [-1.67, 10.19, 41.07], [-1.67, 10.19, 38.4], [-1.14, 12.96, 38.4], [-1.14, 12.96, 35.69], [-1.67, 10.19, 35.69], [-1.67, 10.19, 32.98], [-1.14, 12.96, 32.98], [-1.17, 12.77, 30.32], [-1.73, 10.09, 30.29], [2.53, 3.82, 27.19], [-1.21, 12.7, 27.77], [0.46, 7.03, 43.69], [1.0, 9.79, 43.89], [1.0, 9.8, 41.17], [0.47, 7.02, 41.07], [0.47, 7.02, 38.4], [1.0, 9.8, 38.4], [1.0, 9.8, 35.69], [0.47, 7.02, 35.69], [0.47, 7.02, 32.98], [1.0, 9.8, 32.98], [1.02, 9.83, 30.23], [0.48, 7.04, 30.28], [-1.61, 9.84, 27.48], [1.03, 9.98, 27.64]], "relaxed_positions_A": [[-3.21, 6.48, 6.51], [-1.6, 7.07, 7.54], [-3.2, 8.18, 8.4], [-1.6, 5.72, 9.06], [-3.21, 4.76, 9.94], [-1.6, 8.57, 10.85], [-3.2, 6.2, 11.4], [-1.6, 7.13, 12.31], [-3.2, 8.05, 13.24], [-1.6, 5.68, 13.77], [-3.2, 4.75, 14.69], [-1.6, 8.58, 15.61], [-3.2, 6.2, 16.14], [-1.6, 7.13, 17.07], [-3.2, 8.05, 17.99], [-1.6, 5.68, 18.52], [-3.2, 4.75, 19.44], [-1.62, 8.57, 20.37], [-3.22, 6.17, 20.95], [-1.61, 7.11, 21.85], [-3.19, 8.1, 22.79], [-1.59, 5.76, 23.4], [3.15, 9.46, 24.09], [-1.56, 9.28, 25.45], [-3.21, 11.23, 6.51], [-1.6, 11.83, 7.54], [3.2, 3.43, 8.4], [-1.6, 10.48, 9.06], [-3.21, 9.51, 9.94], [4.81, 3.82, 10.85], [-3.2, 10.95, 11.4], [-1.6, 11.88, 12.31], [3.2, 3.3, 13.24], [-1.6, 10.43, 13.77], [-3.2, 9.5, 14.69], [4.81, 3.83, 15.61], [-3.2, 10.96, 16.14], [-1.6, 11.88, 17.07], [3.2, 3.3, 17.99], [-1.6, 10.43, 18.52], [-3.2, 9.5, 19.44], [4.81, 3.81, 20.32], [-3.26, 10.94, 20.9], [-1.62, 11.84, 21.75], [3.24, 3.37, 22.62], [-1.65, 10.49, 23.26], [-3.25, 9.48, 24.32], [4.83, 4.04, 25.09], [-0.0, 1.73, 6.51], [1.6, 2.32, 7.54], [0.0, 3.43, 8.4], [-4.81, 10.48, 9.06], [-0.0, 0.01, 9.94], [1.6, 3.82, 10.85], [0.0, 1.45, 11.4], [1.6, 2.38, 12.31], [0.0, 3.3, 13.24], [-4.81, 10.43, 13.77], [0.0, 0.0, 14.69], [1.6, 3.83, 15.61], [0.0, 1.45, 16.14], [1.6, 2.38, 17.07], [0.0, 3.3, 17.99], [-4.81, 10.43, 18.52], [0.0, 0.0, 19.44], [1.59, 3.84, 20.37], [0.02, 1.46, 20.94], [1.59, 2.43, 21.87], [-0.0, 3.37, 22.86], [-4.81, 10.54, 23.43], [0.01, 14.17, 24.13], [1.91, 3.84, 25.17], [-0.0, 6.48, 6.51], [1.6, 7.07, 7.54], [0.0, 8.18, 8.4], [1.6, 5.72, 9.06], [-0.0, 4.76, 9.94], [1.6, 8.57, 10.85], [0.0, 6.2, 11.4], [1.6, 7.13, 12.31], [0.0, 8.05, 13.24], [1.6, 5.68, 13.77], [0.0, 4.75, 14.69], [1.6, 8.58, 15.61], [0.0, 6.2, 16.14], [1.6, 7.13, 17.07], [0.0, 8.05, 17.99], [1.6, 5.68, 18.52], [0.0, 4.75, 19.44], [1.6, 8.56, 20.36], [-0.01, 6.19, 20.91], [1.58, 7.1, 21.83], [-0.04, 8.12, 22.69], [1.59, 5.79, 23.42], [0.03, 4.68, 24.52], [1.52, 8.48, 24.9], [-0.0, 11.23, 6.51], [1.6, 11.83, 7.54], [0.0, 12.93, 8.4], [1.6, 10.48, 9.06], [-0.0, 9.51, 9.94], [-4.81, 8.57, 10.85], [0.0, 10.95, 11.4], [-4.81, 7.13, 12.31], [0.0, 12.8, 13.24], [1.6, 10.43, 13.77], [0.0, 9.5, 14.69], [-4.81, 8.58, 15.61], [0.0, 10.96, 16.14], [-4.81, 7.13, 17.07], [0.0, 12.8, 17.99], [1.6, 10.43, 18.52], [0.0, 9.5, 19.44], [-4.8, 8.57, 20.35], [0.03, 10.92, 20.91], [-4.79, 7.17, 21.82], [-0.02, 12.85, 22.62], [1.57, 10.61, 23.42], [-0.04, 9.52, 24.14], [-4.87, 8.47, 25.09], [3.2, 6.48, 6.51], [4.81, 7.07, 7.54], [3.2, 8.18, 8.4], [4.81, 5.72, 9.06], [3.2, 4.76, 9.94], [-1.6, 3.82, 10.85], [3.2, 6.2, 11.4], [4.81, 7.13, 12.31], [3.2, 8.05, 13.24], [4.81, 5.68, 13.77], [3.2, 4.75, 14.69], [-1.6, 3.83, 15.61], [3.2, 6.2, 16.14], [4.81, 7.13, 17.07], [3.2, 8.05, 17.99], [4.81, 5.68, 18.52], [3.2, 4.75, 19.44], [-1.59, 3.84, 20.35], [3.21, 6.17, 20.94], [-1.58, 2.43, 21.81], [3.2, 8.12, 22.63], [4.85, 5.86, 23.32], [3.26, 4.77, 24.08], [-1.9, 4.15, 25.38], [-0.57, 1.45, 43.6], [-0.04, 4.21, 43.81], [-0.03, 4.22, 41.09], [-0.57, 1.44, 40.98], [-0.57, 1.44, 38.31], [-0.04, 4.21, 38.31], [-0.04, 4.21, 35.6], [-0.57, 1.44, 35.6], [-0.57, 1.44, 32.89], [-0.04, 4.21, 32.89], [0.01, 4.34, 30.32], [-0.53, 1.56, 30.22], [-2.35, 4.68, 27.36], [0.25, 5.3, 27.1], [-4.85, 7.78, 43.6], [-4.31, 10.54, 43.81], [-4.31, 10.56, 41.09], [-4.84, 7.77, 40.98], [-4.84, 7.78, 38.31], [-4.31, 10.55, 38.31], [-4.31, 10.55, 35.6], [-4.84, 7.78, 35.6], [-4.84, 7.78, 32.89], [-4.31, 10.55, 32.89], [-4.31, 10.54, 30.16], [-4.88, 7.82, 30.23], [5.84, 5.64, 27.77], [-4.44, 10.7, 27.21], [-2.71, 4.61, 43.6], [-2.18, 7.38, 43.81], [-2.17, 7.39, 41.09], [-2.71, 4.6, 40.98], [-2.71, 4.61, 38.31], [-2.17, 7.38, 38.31], [-2.17, 7.38, 35.6], [-2.71, 4.61, 35.6], [-2.71, 4.61, 32.89], [-2.17, 7.38, 32.89], [-2.22, 7.34, 30.13], [-2.64, 4.58, 30.1], [-4.96, 7.86, 27.07], [-2.5, 7.35, 27.48], [2.63, 3.82, 43.6], [3.16, 6.58, 43.81], [3.17, 6.6, 41.09], [2.63, 3.81, 40.98], [2.63, 3.82, 38.31], [3.17, 6.59, 38.31], [3.17, 6.59, 35.6], [2.63, 3.82, 35.6], [2.63, 3.82, 32.89], [3.17, 6.59, 32.89], [3.15, 6.58, 30.08], [2.59, 3.84, 30.08], [1.31, 7.6, 26.68], [3.58, 6.63, 27.27], [-1.64, 10.16, 43.6], [-1.11, 12.92, 43.81], [-1.1, 12.93, 41.09], [-1.64, 10.15, 40.98], [-1.64, 10.15, 38.31], [-1.1, 12.92, 38.31], [-1.1, 12.92, 35.6], [-1.64, 10.15, 35.6], [-1.64, 10.15, 32.89], [-1.1, 12.92, 32.89], [-1.14, 12.76, 30.25], [-1.7, 10.07, 30.18], [2.55, 3.82, 27.16], [-1.18, 12.67, 27.66], [0.5, 6.99, 43.6], [1.03, 9.75, 43.81], [1.04, 9.76, 41.09], [0.5, 6.98, 40.98], [0.5, 6.98, 38.31], [1.03, 9.76, 38.31], [1.03, 9.76, 35.6], [0.5, 6.98, 35.6], [0.5, 6.98, 32.89], [1.03, 9.76, 32.89], [1.05, 9.81, 30.17], [0.51, 7.01, 30.16], [-1.6, 9.84, 27.46], [1.08, 9.94, 27.52]], "largest_force_eV_per_A": 0.04}, "notes_on_the_results": {"warnings": ["The slab of SnO₂ carries a field, by which its levels are put 0.13 eV lower at the interface than in its middle. The values are less sure for that.", "In r²SCAN's narrower gaps the two crystals' bands overlap, so charge that passes between them may make the offsets too small.", "The joined cell has rearranged, moving an atom of Mg in MgSe by 1.3 Å, and another search could end elsewhere."]}, "run_times": ["structure search with the learned potential PET-MAD and D3 (228 atoms): 540 s on 16 vCPUs (AMD EPYC).", "r²SCAN+rVV10 potentials and edges of a bulk crystal in our DFT code, 2 runs (2 to 6 atoms): 5 to 6 s each on 16 vCPUs (AMD EPYC, Intel Xeon).", "HSE06 band edges of a bulk crystal in our DFT code, 2 runs (2 to 6 atoms): 5 to 6 s each on 16 vCPUs (AMD EPYC).", "r²SCAN+rVV10 relaxation of a slab in our DFT code, 3 runs (84 to 228 atoms): 86 to 521 s each on 16 vCPUs (AMD EPYC, Intel Xeon).", "r²SCAN+rVV10 single point of a slab in our DFT code, 3 runs (84 to 228 atoms): 53 to 1,498 s each on 16 vCPUs (AMD EPYC, Intel Xeon)."]}